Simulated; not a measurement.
{"formula": "GdHS", "space_group": "P6_3/mmc", "property": "effective masses", "method": {"name": "r²SCAN without spin–orbit coupling or phonons, as the bare bands' conductivity masses, averaged over each edge's carriers at 300 K", "program": "The DFT code and BoltzTraP2 26.3.1", "known_error": "We have no test on magnets, whose masses depend strongly on the functional."}, "notes": ["A carrier's mass is the harmonic mean over directions.", "The distance to the next band is the least at one k-point, among the states within 0.1 eV of the edge.", "The masses are averaged over magnetic domains.", "Spin–orbit coupling on its heavy atoms can change the masses markedly.", "The moments are held in their order, which a real crystal may have lost at 300 K. Another order, even of nearly the same energy, can halve or double a heavy mass.", "The remaining notes are on the crystal's structure and ground state.", "The gap in r²SCAN is typically 20 to 30% too narrow, by our tests.", "r²SCAN can choose the wrong magnetic order, or give one to a crystal that really has none."], "values": {"electron_mass_mₑ": 0.56, "electron_masses_by_direction_mₑ": {"in the ab plane": 0.51, "along c": 0.68}, "electron_density_of_states_mass_mₑ": 0.53, "effective_density_of_conduction_states_at_300_K_per_cm3": 9.7e+18, "distance_to_the_next_conduction_band_of_its_spin_eV": 0.33, "hole_mass_mₑ": 0.37, "hole_masses_by_direction_mₑ": {"in the ab plane": 0.25, "along c": 4.1}, "hole_density_of_states_mass_mₑ": 0.63, "effective_density_of_valence_states_at_300_K_per_cm3": 1.3e+19, "distance_to_the_next_valence_band_of_its_spin_eV": 0.46}, "structure": {"cell": {"a": 3.815, "c": 7.461}, "sites": [["Gd", "2c", "1/3", "2/3", 0.25], ["H", "2d", "1/3", "2/3", 0.75], ["S", "2a", 0, 0, 0]], "relaxed_in": "r²SCAN", "starting_structure": "a guess, made by putting other elements into a structure that a learned potential had relaxed, and scaling its cell"}, "ground_state": {"method": "r²SCAN", "program": "dft", "energy_above_hull_meV_per_atom": 0, "magnetic_order": "antiferromagnetic"}, "notes_on_the_results": {"notes": ["The magnetic cell is twice as large as the crystal's primitive cell. That folds the bands, so the next band can be the same one, brought from another wavevector."]}, "run_times": {"this_property": ["r²SCAN single point with band energies, 6 runs (12 atoms, 250 k-points, spin-polarised): from 15 s (bands at 60 k-points) to 26 s (bands at 320 k-points) on 16 vCPUs (Intel Xeon), summing to 2.0 min.", "BoltzTraP2, band interpolation and Boltzmann transport (12 atoms, 10 bands, 548 irreducible k-points): 22 s on 4 vCPUs (AMD EPYC).", "Together these used 33 vCPU-minutes."]}}